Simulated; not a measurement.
{"material": "Pm-3m MgPd(110) on C2/m BaBiO₃(111)", "family": "metals on semiconductors and insulators", "design": {"substrate": "BaBiO3", "film": "MgPd", "fit": 1}, "method": "One abrupt interface between two stoichiometric slabs in vacuum, at 0 K, with the film strained to the substrate. Indices are on the axes of each space group's standard setting. Each crystal was relaxed beforehand in r²SCAN+rVV10 in VASP. The learned potential PET-MAD ranked its faces and endings, and with D3 chose the arrangement, and but for magnetic metals and some other magnets set the film's thinning and inner displacements and each slab's far face, which DFT holds as they are. r²SCAN+rVV10 in our DFT code (PAW, 480 eV, dipole correction) relaxed up to 6 Å on each side of the interface, and the same atoms of each slab alone, for up to three pairs of endings. The values are those of the pair with the highest work of separation less the cost of its two cuts, which is the potential's less what the bare slabs gain in DFT. Band edges are those of the unstrained bulk crystals in HSE06, plus any spin–orbit shift from r²SCAN in VASP, lined up by the atoms' potentials in each slab's middle, and followed to the interface along any field there.", "check_against_measurements": {"summary": "The barriers were compared with published measurements on 249 pairs, whatever face was measured and with a pair's two barriers related by its measured gap, and were 0.45 eV off for electrons and 0.53 for holes (root mean square), with the largest misses on wide gaps. Their differences between two substrates under one metal beat predicting none, though for electrons only narrowly without the gaps of over 5 eV, but those between two metals on one substrate didn't: they were 0.44 eV off against 0.38, though 70% of those measured at 0.2 eV or more had the right sign. The works were compared with those of 62 pairs, mostly from liquid drops on ceramics or glass and then raised by 28% (the median by which the solid metals' calculated surface energies exceed their liquids' measured surface tensions), and were 0.76 J/m² too high on average, most of all on nitrides, SiC and diamond, and their differences were worse than predicting none (1.04 against 0.54 J/m²). The dipole is unchecked. Where two metals' barriers were calculated to differ by 0.65 eV or more, the measured difference was typically a third of that, so a ranking of metals is the calculation's, and may not hold in real contacts. The 25 electron barriers that were calculated at 0.6 eV or less, with 1.5 eV or more for holes, were 0.5 eV too low on average. About a fifth of the library was added after this comparison: most of its magnets, ordered alloys and semimetals, every crystal of over 24 atoms, and those with Pr, Nd or a noble gas. Eleven electron barriers with those metals, seven of them Cr's, were then 0.77 eV off, or 0.43 without Cr on BN, which was 2.2 eV too low. Three more were stopped unfinished.", "properties": {"electron barrier": {"bar": "missed, with an error in a change of substrate of 0.63 eV, against a bar of 0.40 and 1.31 for predicting no change", "least_change_taken_as_resolved": "0.65 eV"}, "hole barrier": {"bar": "missed, with an error in a change of substrate of 0.80 eV, against a bar of 0.40 and 1.71 for predicting no change", "least_change_taken_as_resolved": "0.8 eV"}}, "failed": {"a barrier's change between two metals on one substrate": "an error of 0.44 eV, against a bar of 0.40 and 0.38 for predicting no change", "work of separation": "an error in a change of 1.04 J/m², against a bar of 0.45 and 0.54 for predicting no change"}}, "known_limit": "Against measurements of liquid metals on crystals with a gap, this method's works of separation did worse than predicting no change. They are those of ideal, clean faces, and can be many times the measured ones, above all on diamond, SiC and nitrides. Our DFT code often warns that a k-mesh, which is shifted off Γ, lacks the crystal's symmetry. For 107 bulk crystals with that warning, the HSE06 gaps were within 0.1 eV of VASP's. Its effect on the slabs is untested.", "warnings": ["Spin–orbit coupling may close or invert BaBiO₃'s gap, which these edges don't allow for, so they may be out by a few tenths of an eV.", "Nothing tests how far the two crystals would react in time, or whether this interface could be grown. Other faces, endings or oxygen contents can give very different values."], "caution": "Some of these results are doubtful; see the notes after them.", "substrate": {"formula": "BaBiO3", "space_group": "C2/m", "lattice_lengths_A": [10.615, 6.133, 6.196], "face": "(111)", "cells_in_the_ending": 1, "outer_planes_before_relaxing": "O₂, Ba₂Bi₂O at 1.3 Å, O at 1.6 Å, O₂ at 2.7 Å", "on_the_relaxed_bare_face": "each element's outermost atom lies at a depth of 0.0 Å for O, 0.9 Å for Bi and 1.0 Å for Ba", "hse06_gap_eV": 0.59, "r2scan_rvv10_gap_without_spin_orbit_coupling_eV": 0.24, "spin_orbit_coupling_included": true, "bare_ionisation_energy_eV": 5.14, "bare_electron_affinity_eV": 4.55}, "film": {"formula": "MgPd", "space_group": "Pm-3m", "lattice_lengths_A": [3.142, 3.142, 3.142], "face": "(110)", "cells_in_the_ending": 1, "outer_planes_before_relaxing": "MgPd, MgPd at 2.2 Å", "on_the_relaxed_bare_face": "each element's outermost atom lies at a depth of 0.0 Å for Mg and 0.4 Å for Pd", "note": "The lattice lengths are the unstrained crystal's, and the bare levels the strained film's.", "bare_work_function_eV": 4.22}, "fit": "4 cells of MgPd(110) on 1 of BaBiO₃(111), with [001] along [1-10], in 53.4 Å² and 128 atoms; the film is strained by −1.8% and −2.5% in the plane and +1.9% along its normal", "values": {"electron_barrier_eV": -0.2, "hole_barrier_eV": 0.79, "work_of_separation_J_per_m2": 2.35, "shortest_distance_across_A": 1.95, "interface_dipole_eV": -0.13}, "standard_errors": {"electron_barrier_eV": 0.2, "hole_barrier_eV": 0.2, "interface_dipole_eV": 0.2}, "definitions": {"electron_barrier_eV": "The substrate's conduction edge less the Fermi level.", "hole_barrier_eV": "The Fermi level less the substrate's valence edge.", "work_of_separation_J_per_m2": "The energy to part the interface into two relaxed slabs, with the film still strained.", "shortest_distance_across_A": "The shortest distance between an atom of the substrate and one of the film.", "interface_dipole_eV": "How far joining raises the film's levels against the substrate's, from where a common vacuum level puts them.", "standard_errors": "Rough allowances for tied endings, a field in a slab, charge in r²SCAN's bands or a semimetal's gap on the k-mesh. They aren't statistical, and leave out the method's own error."}, "search": ["the learned potential PET-MAD, with D3's dispersion, relaxed 32 placings of 2 pairs of endings, and has a work of separation of 2.58 J/m² for this one", "BaBiO₃ ends, before relaxing and in one cell of its face, in O₂, Ba₂Bi₂O at 1.3 Å, O at 1.6 Å, O₂ at 2.7 Å", "MgPd ends, before relaxing and in one cell of its face, in MgPd, MgPd at 2.2 Å"], "other_endings": ["in the same DFT with BaBiO₃ ending in O, O at 0.5 Å, Ba₂Bi₂O at 1.8 Å, O at 2.1 Å (the cut goes through a plane of O₂, and leaves it partly filled, with O), which ranks 0.11 J/m² behind: electron barrier −0.15 eV, hole barrier 0.74 eV, dipole −0.23 eV and work of separation 2.31 J/m², with a bare ionisation energy of 5.20 eV for BaBiO₃ and Mg–O nearest across (its joined cell's furthest atom, of O, moved 2.50 Å; less sure, for charge in r²SCAN's own bands, a negative barrier, a rearranged joined cell and the start of a reaction or of mixing)"], "bonding": "shortest distance across 1.95 Å (Mg–O, the film's atom first); contacts within 1.17 times their covalent radii and 0.7 Å of both atoms' shortest: Mg–O 11.2 per nm² at 1.95–2.02 Å, Pd–O 3.7 per nm² at 2.17–2.25 Å, Pd–Bi 1.9 per nm² at 2.98 Å", "structure": {"cell_A": [[6.13, 0.0, 0.0], [0.037, 8.718, 0.0], [0.0, 0.0, 50.4]], "symbols": "O O O Ba Bi Bi Ba O O O O O O Ba Bi Bi Ba O O O O O O Ba Bi Bi Ba O O O O O O Ba Bi Bi Ba O O O O O O Ba Bi Bi Ba O O O O O O Ba Bi Bi Ba O O O O O O Ba Bi Bi Ba O O O O O O Ba Bi Bi Ba O O O Mg Pd Mg Pd Mg Pd Mg Pd Mg Pd Mg Pd Mg Pd Mg Pd Mg Pd Mg Pd Mg Pd Mg Pd Mg Pd Mg Pd Mg Pd Mg Pd Mg Pd Mg Pd Mg Pd Mg Pd Mg Pd Mg Pd Mg Pd Mg Pd", "substrate_atoms": 80, "positions_from_the_learned_potential_A": [[5.2, 4.21, 6.76], [1.38, 8.54, 6.71], [3.27, 1.9, 7.79], [0.08, 2.0, 7.66], [3.34, 4.17, 7.59], [3.01, 8.54, 7.9], [0.17, 6.3, 7.75], [3.08, 6.43, 7.96], [4.96, 8.49, 8.69], [1.15, 3.94, 9.16], [1.97, 8.65, 9.68], [4.2, 4.19, 9.58], [0.09, 6.28, 10.59], [2.96, 6.27, 10.81], [6.06, 8.53, 10.8], [6.03, 4.18, 10.78], [2.96, 2.1, 10.81], [5.8, 2.1, 11.02], [1.62, 4.17, 12.02], [4.23, 8.23, 12.17], [4.78, 4.51, 12.49], [1.26, 8.57, 12.63], [3.2, 1.94, 13.61], [6.01, 2.0, 13.84], [2.97, 4.2, 13.87], [2.99, 8.56, 13.87], [6.06, 6.41, 13.89], [2.75, 6.47, 14.12], [4.72, 8.56, 15.1], [1.16, 3.9, 15.24], [1.72, 0.18, 15.57], [4.33, 4.24, 15.71], [0.17, 6.33, 16.69], [2.99, 6.39, 16.92], [6.08, 8.59, 16.94], [6.06, 4.24, 16.94], [3.0, 2.08, 16.97], [5.82, 2.14, 17.2], [1.66, 4.23, 18.18], [4.27, 8.29, 18.32], [4.83, 4.57, 18.65], [1.31, 8.63, 18.79], [3.24, 2.0, 19.76], [6.06, 2.06, 20.0], [3.02, 4.27, 20.02], [3.04, 8.62, 20.02], [6.11, 6.47, 20.05], [2.79, 6.53, 20.28], [4.77, 8.62, 21.26], [1.21, 3.96, 21.4], [1.77, 0.24, 21.72], [4.37, 4.3, 21.86], [0.22, 6.39, 22.84], [3.03, 6.45, 23.07], [6.12, 8.66, 23.1], [6.1, 4.3, 23.1], [3.04, 2.15, 23.12], [5.86, 2.2, 23.36], [1.71, 4.29, 24.33], [4.31, 8.35, 24.48], [4.87, 4.63, 24.8], [1.35, 8.69, 24.94], [3.42, 2.14, 25.96], [6.12, 2.1, 26.16], [3.09, 4.32, 26.13], [3.07, 8.69, 26.17], [0.04, 6.56, 26.11], [2.74, 6.48, 26.44], [4.67, 0.12, 28.22], [1.32, 3.78, 27.81], [1.45, 0.41, 28.18], [4.52, 4.37, 28.09], [0.39, 6.45, 28.8], [3.11, 6.7, 29.02], [0.09, 8.52, 29.59], [0.06, 4.42, 29.35], [3.14, 2.22, 29.07], [5.79, 1.93, 30.9], [2.81, 5.01, 31.01], [2.76, 0.69, 31.1], [4.31, 3.61, 43.69], [5.86, 5.79, 43.44], [4.32, 5.78, 41.31], [5.85, 3.6, 41.34], [4.31, 3.61, 39.09], [5.85, 5.78, 39.09], [4.33, 5.76, 36.82], [5.85, 3.57, 36.89], [4.32, 3.53, 34.68], [5.86, 5.68, 34.51], [4.24, 5.62, 32.23], [5.83, 3.58, 32.54], [4.33, 7.97, 43.69], [5.84, 1.43, 43.44], [4.3, 1.42, 41.31], [5.86, 7.96, 41.34], [4.33, 7.96, 39.09], [5.84, 1.43, 39.09], [4.3, 1.39, 36.82], [5.86, 7.92, 36.86], [4.34, 7.9, 34.63], [5.84, 1.34, 34.54], [4.34, 1.28, 32.11], [5.86, 7.72, 32.44], [1.25, 3.61, 43.69], [2.79, 5.79, 43.44], [1.26, 5.78, 41.31], [2.78, 3.6, 41.34], [1.25, 3.61, 39.09], [2.79, 5.78, 39.09], [1.25, 5.76, 36.82], [2.78, 3.6, 36.88], [1.24, 3.53, 34.67], [2.79, 5.75, 34.61], [1.34, 5.63, 32.19], [2.79, 3.43, 32.62], [1.27, 7.97, 43.69], [2.77, 1.43, 43.44], [1.24, 1.42, 41.31], [2.8, 7.96, 41.34], [1.27, 7.96, 39.09], [2.77, 1.43, 39.09], [1.24, 1.39, 36.82], [2.8, 7.95, 36.86], [1.25, 7.9, 34.63], [2.77, 1.38, 34.57], [1.2, 1.35, 32.09], [2.8, 7.81, 32.57]], "relaxed_positions_A": [[5.2, 4.21, 6.76], [1.38, 8.54, 6.71], [3.27, 1.9, 7.79], [0.08, 2.0, 7.66], [3.34, 4.17, 7.59], [3.01, 8.54, 7.9], [0.17, 6.3, 7.75], [3.08, 6.43, 7.96], [4.96, 8.49, 8.69], [1.15, 3.94, 9.16], [1.97, 8.65, 9.68], [4.2, 4.19, 9.58], [0.09, 6.28, 10.59], [2.96, 6.27, 10.81], [6.06, 8.53, 10.8], [6.03, 4.18, 10.78], [2.96, 2.1, 10.81], [5.8, 2.1, 11.02], [1.62, 4.17, 12.02], [4.23, 8.23, 12.17], [4.78, 4.51, 12.49], [1.26, 8.57, 12.63], [3.2, 1.94, 13.61], [6.01, 2.0, 13.84], [2.97, 4.2, 13.87], [2.99, 8.56, 13.87], [6.06, 6.41, 13.89], [2.75, 6.47, 14.12], [4.72, 8.56, 15.1], [1.16, 3.9, 15.24], [1.72, 0.18, 15.57], [4.33, 4.24, 15.71], [0.17, 6.33, 16.69], [2.99, 6.39, 16.92], [6.08, 8.59, 16.94], [6.06, 4.24, 16.94], [3.0, 2.08, 16.97], [5.82, 2.14, 17.2], [1.66, 4.23, 18.18], [4.27, 8.29, 18.32], [4.83, 4.57, 18.65], [1.31, 8.63, 18.79], [3.24, 2.0, 19.76], [6.06, 2.06, 20.0], [3.02, 4.27, 20.02], [3.04, 8.62, 20.02], [6.11, 6.47, 20.05], [2.79, 6.53, 20.28], [4.77, 8.62, 21.26], [1.21, 3.96, 21.4], [1.77, 0.24, 21.72], [4.37, 4.3, 21.86], [0.22, 6.39, 22.84], [3.03, 6.45, 23.07], [6.12, 8.66, 23.1], [6.1, 4.3, 23.1], [3.04, 2.15, 23.12], [5.86, 2.2, 23.36], [1.71, 4.29, 24.33], [4.31, 8.35, 24.48], [4.87, 4.63, 24.8], [1.35, 8.69, 24.94], [3.41, 2.12, 25.89], [6.11, 2.09, 26.14], [3.09, 4.3, 26.13], [3.07, 8.69, 26.17], [0.05, 6.54, 26.14], [2.68, 6.46, 26.42], [4.64, 0.11, 28.29], [1.32, 3.77, 27.79], [1.42, 0.39, 28.21], [4.52, 4.34, 28.09], [0.36, 6.42, 28.83], [3.09, 6.67, 28.98], [0.09, 8.51, 29.63], [0.06, 4.38, 29.33], [3.13, 2.2, 29.07], [5.79, 1.89, 30.89], [2.8, 5.01, 31.02], [2.74, 0.72, 31.14], [4.31, 3.64, 43.77], [5.85, 5.82, 43.51], [4.32, 5.82, 41.38], [5.84, 3.64, 41.42], [4.31, 3.64, 39.16], [5.85, 5.82, 39.16], [4.33, 5.78, 36.87], [5.85, 3.6, 36.93], [4.31, 3.55, 34.71], [5.86, 5.71, 34.55], [4.23, 5.64, 32.23], [5.83, 3.6, 32.57], [4.33, 8.0, 43.77], [5.84, 1.46, 43.51], [4.3, 1.46, 41.38], [5.86, 8.0, 41.42], [4.33, 8.0, 39.16], [5.83, 1.46, 39.16], [4.3, 1.41, 36.87], [5.86, 7.95, 36.91], [4.34, 7.92, 34.66], [5.83, 1.37, 34.56], [4.34, 1.29, 32.12], [5.88, 7.73, 32.49], [1.25, 3.64, 43.77], [2.79, 5.82, 43.51], [1.26, 5.82, 41.38], [2.78, 3.64, 41.42], [1.25, 3.64, 39.16], [2.79, 5.82, 39.16], [1.25, 5.78, 36.87], [2.78, 3.61, 36.94], [1.25, 3.55, 34.7], [2.78, 5.75, 34.62], [1.34, 5.63, 32.19], [2.79, 3.42, 32.62], [1.26, 8.0, 43.77], [2.77, 1.46, 43.51], [1.24, 1.46, 41.38], [2.8, 8.0, 41.42], [1.27, 8.0, 39.16], [2.77, 1.46, 39.16], [1.24, 1.41, 36.87], [2.8, 7.96, 36.92], [1.26, 7.92, 34.67], [2.77, 1.39, 34.6], [1.18, 1.37, 32.11], [2.79, 7.81, 32.58]], "largest_force_eV_per_A": 0.013}, "notes_on_the_results": {"warnings": ["The Fermi level has reached r²SCAN's own conduction band, whose carriers hold it back, so the barriers are less sure. The edges are read just behind the relaxed atoms.", "A negative barrier's size isn't reliable, since the edges were corrected after the charge had settled, and the k-mesh misses the band's extremum. It means that there is little or no barrier, and that the other is about the gap.", "The joined cell has rearranged, moving an atom of O in BaBiO₃ by 1.9 Å, and another search could end elsewhere.", "The crystals have begun to react or mix, and the values include that. These atoms have lost at least half of their shortest bonds to their own crystal, and are bonded to the other: 3 O of BaBiO₃ (from Bi to Mg)."]}, "run_times": ["structure search with the learned potential PET-MAD and D3 (128 atoms): 327 s on 16 vCPUs (AMD EPYC).", "r²SCAN+rVV10 potentials and edges of a bulk crystal in our DFT code (10 atoms): 6 s on 16 vCPUs (Intel Xeon).", "HSE06 band edges of a bulk crystal in our DFT code (10 atoms): 16 s on 16 vCPUs (AMD EPYC).", "r²SCAN+rVV10 relaxation of a slab in our DFT code, 5 runs (48 to 128 atoms): 87 to 771 s each on 16 vCPUs (Intel Xeon).", "r²SCAN+rVV10 single point of a slab in our DFT code, 5 runs (48 to 128 atoms): 96 to 568 s each on 16 vCPUs (Intel Xeon)."]}